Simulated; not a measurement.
{"series": "Ordered monolayers: R–SO₃H → RSO₃* + ½ H₂; bare Ru(0001); 3.17 molecules per nm²", "what_changes": "the tail", "about": "These values are gathered from the members' own records, and the series may have further members that aren't given here. A pair of members is compared in the methods that have both. The methods disagree on it if two put it in opposite orders, each by more than any stated margin, and it's otherwise too close to tell if one is within that margin. Signs are counted likewise. A percentage is null where the mean size is within the margin. Agreement between methods doesn't show that they're right.", "quantities": [{"quantity": "the energy of the equation, per molecule, in eV", "methods_and_checks": ["Plane-wave PAW DFT in VASP 6.6.1, at 0 K with no vibrations. rev-vdW-DF2 relaxed the structures, and r²SCAN+rVV10, optB88-vdW and BEEF-vdW are single points on those. These calculations missed our marks against measured monolayers, as their changes of work function are off by 69 to 87%, mostly too negative, and their energies are unchecked. A second, harder search of 55 random layers found a packing over 0.1 eV lower for 3 of them, by up to 0.3 eV (16%). It moved their changes of work function, which depend strongly on the packing, by about 0.14 eV (12%) on average, and by up to 1.6 eV."], "members": [{"member": "R = butyl", "rev-vdW-DF2": -2.05, "r²SCAN+rVV10": -2.38, "optB88-vdW": -2.24, "BEEF-vdW": -1.54}, {"member": "R = phenyl", "note": "A ring has leant over, and binds the metal through its own carbons, so its values are unlike an upright layer's, which in BEEF-vdW is often the lower.", "rev-vdW-DF2": -2.69, "r²SCAN+rVV10": -3.07, "optB88-vdW": -2.65, "BEEF-vdW": -1.63}, {"member": "R = octyl", "rev-vdW-DF2": -2.27, "r²SCAN+rVV10": -2.57, "optB88-vdW": -2.56, "BEEF-vdW": -1.83}, {"member": "R = 1H,1H,2H,2H-perfluorodecyl", "rev-vdW-DF2": -2.47, "r²SCAN+rVV10": -2.96, "optB88-vdW": -2.99, "BEEF-vdW": -2.24}, {"member": "R = dodecyl", "rev-vdW-DF2": -2.61, "r²SCAN+rVV10": -2.95, "optB88-vdW": -3.06, "BEEF-vdW": -1.97}, {"member": "R = octadecyl", "rev-vdW-DF2": -3.13, "r²SCAN+rVV10": -3.48, "optB88-vdW": -3.81, "BEEF-vdW": -2.34}], "agreement": {"margin": 0.1, "all methods": {"on_each_member's_sign": {"agree": 6, "disagree": 0}, "on_each_pair's_order": {"agree": 9, "disagree": 4, "too_close_to_tell": 2}}, "r²SCAN+rVV10 against rev-vdW-DF2": {"on_each_member's_sign": {"agree": 6, "disagree": 0}, "on_each_pair's_order": {"agree": 13, "disagree": 0, "too_close_to_tell": 2}, "mean_difference": -0.365, "mean_absolute_difference_as_percent_of_the_mean_size": 14.4, "mean_absolute_difference_in_changes_between_members_as_percent_of_their_mean_size": 16.3}, "optB88-vdW against rev-vdW-DF2": {"on_each_member's_sign": {"agree": 6, "disagree": 0}, "on_each_pair's_order": {"agree": 11, "disagree": 1, "too_close_to_tell": 3}, "mean_difference": -0.348, "mean_absolute_difference_as_percent_of_the_mean_size": 14.3, "mean_absolute_difference_in_changes_between_members_as_percent_of_their_mean_size": 69.9}, "BEEF-vdW against rev-vdW-DF2": {"on_each_member's_sign": {"agree": 6, "disagree": 0}, "on_each_pair's_order": {"agree": 9, "disagree": 3, "too_close_to_tell": 3}, "mean_difference": 0.612, "mean_absolute_difference_as_percent_of_the_mean_size": 24.1, "mean_absolute_difference_in_changes_between_members_as_percent_of_their_mean_size": 78.4}}}, {"quantity": "the change of work function, in eV", "methods_and_checks": ["Plane-wave PAW DFT in VASP 6.6.1, at 0 K with no vibrations. rev-vdW-DF2 relaxed the structures, and r²SCAN+rVV10, optB88-vdW and BEEF-vdW are single points on those. These calculations missed our marks against measured monolayers, as their changes of work function are off by 69 to 87%, mostly too negative, and their energies are unchecked. A second, harder search of 55 random layers found a packing over 0.1 eV lower for 3 of them, by up to 0.3 eV (16%). It moved their changes of work function, which depend strongly on the packing, by about 0.14 eV (12%) on average, and by up to 1.6 eV."], "members": [{"member": "R = butyl", "rev-vdW-DF2": -2.39, "r²SCAN+rVV10": -2.4, "optB88-vdW": -2.35, "BEEF-vdW": -2.21}, {"member": "R = phenyl", "note": "A ring has leant over, and binds the metal through its own carbons, so its values are unlike an upright layer's, which in BEEF-vdW is often the lower.", "rev-vdW-DF2": -1.55, "r²SCAN+rVV10": -1.51, "optB88-vdW": -1.49, "BEEF-vdW": -1.32}, {"member": "R = octyl", "rev-vdW-DF2": -2.49, "r²SCAN+rVV10": -2.5, "optB88-vdW": -2.45, "BEEF-vdW": -2.29}, {"member": "R = 1H,1H,2H,2H-perfluorodecyl", "rev-vdW-DF2": -0.83, "r²SCAN+rVV10": -0.83, "optB88-vdW": -0.79, "BEEF-vdW": -0.6}, {"member": "R = dodecyl", "rev-vdW-DF2": -2.48, "r²SCAN+rVV10": -2.5, "optB88-vdW": -2.45, "BEEF-vdW": -2.29}, {"member": "R = octadecyl", "rev-vdW-DF2": -2.47, "r²SCAN+rVV10": -2.48, "optB88-vdW": -2.44, "BEEF-vdW": -2.27}], "agreement": {"margin": 0.3, "all methods": {"on_each_member's_sign": {"agree": 6, "disagree": 0}, "on_each_pair's_order": {"agree": 9, "disagree": 0, "too_close_to_tell": 6}}, "r²SCAN+rVV10 against rev-vdW-DF2": {"on_each_member's_sign": {"agree": 6, "disagree": 0}, "on_each_pair's_order": {"agree": 9, "disagree": 0, "too_close_to_tell": 6}, "mean_difference": -0.00167, "mean_absolute_difference_as_percent_of_the_mean_size": 0.7, "mean_absolute_difference_in_changes_between_members_as_percent_of_their_mean_size": 3.0}, "optB88-vdW against rev-vdW-DF2": {"on_each_member's_sign": {"agree": 6, "disagree": 0}, "on_each_pair's_order": {"agree": 9, "disagree": 0, "too_close_to_tell": 6}, "mean_difference": 0.04, "mean_absolute_difference_as_percent_of_the_mean_size": 2.0, "mean_absolute_difference_in_changes_between_members_as_percent_of_their_mean_size": 1.6}, "BEEF-vdW against rev-vdW-DF2": {"on_each_member's_sign": {"agree": 6, "disagree": 0}, "on_each_pair's_order": {"agree": 9, "disagree": 0, "too_close_to_tell": 6}, "mean_difference": 0.205, "mean_absolute_difference_as_percent_of_the_mean_size": 10.1, "mean_absolute_difference_in_changes_between_members_as_percent_of_their_mean_size": 3.3}}}]}